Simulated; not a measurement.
{"property": "nucleation of a metal on a surface: a small cluster", "metal": "Ir", "atoms": 2, "substrate": "bare Si(100), with buckled dimers (p(2×2))", "series": ["Ir clusters on bare Si(100), with buckled dimers (p(2×2)), by the number of atoms", "Clusters of 2 atoms on bare Si(100), with buckled dimers (p(2×2)), by the metal", "Clusters of 2 Ir atoms, by the substrate"], "slab": "The slab was cut from the bulk crystal, with 7 atomic layers and an H-capped back. The lowest 2 layers and their H are held. Its cell has 72 atoms. The p(2×2) buckling stands in for the real face's closely related c(4×2).", "method": "Plane-wave PAW DFT, with a dipole correction, a 2×2 k-mesh shifted off Γ and 0.03 eV of Gaussian smearing, from which the energies are extrapolated to none. r²SCAN+rVV10 (cutoff 570 eV) chose the structures. PBEsol (510 eV) and rev-vdW-DF2 (510 eV) relaxed those again wherever they give a value, with no wider search. All are on r²SCAN+rVV10's lattice. HSE06+D3(BJ) (510 eV) gives single points on r²SCAN+rVV10's structures. In the DFT code each final energy had a search for lower electronic states with collinear spins, which doesn't try every magnetic order. There is no spin–orbit, zero-point or thermal term, and no vibrations were calculated. The free atom is in each method's lowest state, which needn't be the real atom's.", "search": "The learned potentials PET-MAD-S v1.6.0 and PET-OMat-S v1.0.0 (with D3) and a third one relaxed 486 random, grown and altered starts, some of them as deep as the lone adatom, and any that split or came within 4.3 Å of its periodic image was dropped. r²SCAN+rVV10 at 450 eV on a 1×1 k-mesh shifted off Γ began to relax 18 of their low structures, and went on with 5, of which 3 had the full settings. A potential also chose some of the relaxations' steps, but every structure here ends on DFT's own forces (at most 0.06 eV/Å, or 0.08 in the other relaxed methods). The lone adatom was relaxed from a structure that another search had found.", "definitions": "On the learned potentials most of this metal's clusters break bonds of this surface, so flat and heaped ones aren't compared. The energies are of the lowest structure that was met by relaxing clusters onto the surface, and include any reaction, so the binding against free atoms is only a lower bound. A positive binding is a gain.", "known_errors": "This method missed our own marks against measurements. In r²SCAN+rVV10, dimers' binding on metals had a median error of 47% (0.09 eV; always guessing the measured median gives 34%), too strong in 6 of 14, with the right sign in 10 of 11 changes over 0.1 eV. Lone atoms' binding, nearly all on metals, had a median error of 26% (0.53 eV; always guessing the measured median gives 15%), too strong in 21 of 26, with the right sign in 48 of 62 changes over 0.1 eV. Whether the flat cluster of six is the lower gave the observed wetting in 50 of 59 pairs, and wrongly said 'wets' in 9 and 'does not wet' in 0, while guessing that metals alone are wetted gets 50. No nitride, silica or passivated face was among these. A search of twice the effort from another seed, on 5 random pairs of this sort, ended over 0.1 eV lower for 3 of 10 structures and as much higher for 1 (by at most 0.6 eV, or 4% of that one's binding against free atoms).", "doubts": ["Some of these results are doubtful; see the notes after them."], "energies_eV": {"binding per atom, against lone adatoms": {"r²SCAN+rVV10": 0.05, "rev-vdW-DF2": 0.02, "HSE06+D3(BJ)": 0.13}, "energy per atom over the bulk metal": {"r²SCAN+rVV10": 0.12, "rev-vdW-DF2": 0.25}, "binding per atom, against free atoms": {"r²SCAN+rVV10": 7.46, "rev-vdW-DF2": 7.46, "HSE06+D3(BJ)": 7.0}}, "agreement_on_the_sign": {"binding per atom, against lone adatoms": "too close to tell, as a value is within 0.04 eV of zero"}, "structures_in_r²SCAN+rVV10": {"surface_cell_ang": [[10.87, 0.0], [0.0, 10.87]], "lowest": {"shape": "a line", "distances_between_neighbours_ang": [2.83], "each_atom's_nearest_in_the_slab_ang": ["Si 2.25, Si 2.32, Si 2.33, Si 2.34", "Si 2.38, Si 2.38, Si 2.39, Si 2.42, Si 2.54"], "heights_over_the_clean_slab's_highest_atom_but_H_ang": [-0.02, -0.66], "slab_bonds_parted": {"Si–Si": 2}, "largest_move_of_a_slab_atom_but_H_ang": 2.47, "bader_charge_e": -3.08, "atoms'_Hirshfeld_moments_muB": [0.0, 0.0], "moment_of_the_cell_muB": 2.0, "highest_filled_and_lowest_empty_level_on_the_mesh_from_the_vacuum_eV": [-5.08, -4.54], "binding_within_the_cluster_lifted_off_and_frozen_eV": 2.39, "binding_of_that_frozen_cluster_to_the_slab_eV": 12.52, "distance_to_its_periodic_image_ang": 8.5, "atoms_from_its_middle_ang": ["Ir 0.63 -1.23 0.32", "Ir -0.63 1.23 -0.32"], "nearest_slab_atoms_ang": ["Si 2.15 -2.84 -0.09", "Si 1.51 0.23 -1.25", "Si 1.23 0.87 1.15", "Si -1.01 -2.10 -1.11", "Si -2.78 2.18 -0.02", "Si 0.10 1.84 -2.50", "Si -1.01 3.48 -1.12"]}}, "states_in_HSE06+D3(BJ)": {"lowest": {"moment_of_the_cell_muB": 2.0, "highest_filled_and_lowest_empty_level_on_the_mesh_from_the_vacuum_eV": [-5.18, -4.35]}, "clean slab": {"band_edges_from_the_vacuum_on_a_2x2_mesh_through_Gamma_eV": [-5.52, -4.79]}}, "lone_adatom": {"binding_against_the_free_atom_eV": {"r²SCAN+rVV10": 7.41, "PBEsol": 8.05, "rev-vdW-DF2": 7.44, "HSE06+D3(BJ)": 6.87}, "in_r²SCAN+rVV10": {"each_atom's_nearest_in_the_slab_ang": ["Si 2.24, Si 2.28, Si 2.33, Si 2.35"], "heights_over_the_clean_slab's_highest_atom_but_H_ang": [0.01], "slab_bonds_parted": {"Si–Si": 2}, "largest_move_of_a_slab_atom_but_H_ang": 2.35, "bader_charge_e": -2.0, "atoms'_Hirshfeld_moments_muB": [0.0], "moment_of_the_cell_muB": 1.0, "highest_filled_and_lowest_empty_level_on_the_mesh_from_the_vacuum_eV": [-5.13, -4.68]}}, "free_atom's_unpaired_electrons": {"r²SCAN+rVV10": 3.0, "PBEsol": 3.0, "rev-vdW-DF2": 3.0, "HSE06+D3(BJ)": 3.0}, "bulk_metal_cohesive_energy_eV": {"r²SCAN+rVV10": 7.58, "PBEsol": 8.38, "rev-vdW-DF2": 7.71}, "clean_slab_in_r²SCAN+rVV10": {"band_edges_from_the_vacuum_on_a_2x2_mesh_through_Gamma_eV": [-5.36, -4.98]}, "notes_on_the_results": {"doubts": ["Under the lowest cluster, a slab atom over 4.5 Å away moved by 0.4 Å, so its energy may include a change of the surface itself.", "An atom of the lowest cluster lies 0.7 Å below the slab's highest atom but H, and so in the surface or a hollow of it.", "No energy in PBEsol is given that would use r²SCAN+rVV10's lowest cluster of 2. ", "On the learned potentials, bonds of the slab parted under 97% of the clusters of four that were let down on it. Such structures are many, so a lower one may well have been missed, for the lone adatom too.", "The program questioned the state or energy of the lone adatom in HSE06+D3(BJ) (dispersion_reference_change), the lowest cluster in HSE06+D3(BJ) (dispersion_reference_change) and the clean slab in HSE06+D3(BJ) (dispersion_reference_change)."]}, "run_times": ["relaxations with a learned potential, and not DFT, 3 runs (73 to 74 atoms): 6 to 13 s each on one shared H100.", "search for a cluster's structures on the learned potential PET-MAD-S v1.6.0, 2 runs (73 to 74 atoms): 295 to 698 s each on 8 vCPUs (AMD EPYC).", "search for a cluster's structures on the learned potential PET-OMat-S v1.0.0, 2 runs (73 to 74 atoms): 226 to 653 s each on 8 vCPUs (AMD EPYC).", "r²SCAN+rVV10 points of a first look at a cluster, in the DFT code, 11 runs (73 to 74 atoms): 78 to 318 s each on 8 vCPUs (AMD EPYC, Intel Xeon).", "r²SCAN+rVV10 points of a first look at a cluster (first steps chosen on PET-MAD-S v1.6.0, corrected to them), in the DFT code, 5 runs (73 to 74 atoms): 134 to 344 s each on 8 vCPUs (AMD EPYC, Intel Xeon).", "r²SCAN+rVV10 points of a first look at a cluster (first steps chosen on PET-OMat-S v1.0.0, corrected to them), in the DFT code, 4 runs (73 to 74 atoms): 123 to 287 s each on 8 vCPUs (AMD EPYC, Intel Xeon).", "r²SCAN+rVV10 points that relax a cluster (first steps chosen on PET-OMat-S v1.0.0, corrected to them), in the DFT code, 3 runs (74 atoms): 47 to 410 s each on 8 vCPUs (Intel Xeon).", "r²SCAN+rVV10 points that relax a cluster, with the search for lower states (first steps chosen on PET-OMat-S v1.0.0, corrected to them), in the DFT code, 2 runs (74 atoms): 189 to 384 s each on 16 vCPUs (AMD EPYC).", "search for a cluster's structures at the lone adatom's depth, on the learned potential PET-MAD-S v1.6.0, 4 runs (74 atoms): 70 to 154 s each on 16 vCPUs (AMD EPYC, Intel Xeon).", "search for a cluster's structures at the lone adatom's depth, on the learned potential PET-OMat-S v1.0.0, 4 runs (74 atoms): 73 to 117 s each on 16 vCPUs (AMD EPYC, Intel Xeon).", "r²SCAN+rVV10 points of a first look at a cluster (first steps chosen on PET-MAD-S v1.6.0, corrected to them), in the DFT code, 4 runs (74 atoms): 21 to 32 s each on one H100.", "r²SCAN+rVV10 points of a first look at a cluster (first steps chosen on PET-OMat-S v1.0.0, corrected to them), in the DFT code, 2 runs (74 atoms): 19 to 20 s each on one H100.", "r²SCAN+rVV10 points that relax a cluster (first steps chosen on PET-MAD-S v1.6.0, corrected to them), in the DFT code (74 atoms): 39 s on one H100.", "r²SCAN+rVV10 points that relax a cluster (first steps chosen on PET-OMat-S v1.0.0, corrected to them), in the DFT code (74 atoms): 18 s on one H100.", "r²SCAN+rVV10 points that relax a cluster, with the search for lower states (first steps chosen on PET-MAD-S v1.6.0, corrected to them), in the DFT code (74 atoms): 31 s on one H100.", "PBEsol points that relax a cluster, with the search for lower states (first steps chosen on PET-MAD-S v1.6.0, corrected to them), in the DFT code (74 atoms): 39 s on one H100.", "rev-vdW-DF2 points that relax a cluster, with the search for lower states (first steps chosen on PET-MAD-S v1.6.0, corrected to them), in the DFT code (74 atoms): 25 s on one H100.", "HSE06+D3(BJ) single point of a cluster on its slab, with the search for lower states, in the DFT code, 2 runs (73 to 74 atoms): 29 to 40 s each on one H100.", "r²SCAN+rVV10 single points of a cluster lifted off its slab, with the search for lower states, in the DFT code (2 atoms): 19 s on one H100.", "r²SCAN+rVV10 points that relax a cluster, with the search for lower states, in the DFT code, 3 runs (73 to 74 atoms): 23 to 35 s each on one H100.", "r²SCAN+rVV10 relaxation of a clean slab (72 atoms): 71 s on 16 vCPUs (AMD EPYC).", "test of whether clusters break a slab's bonds, on the learned potential PET-MAD-S v1.6.0 (76 atoms): 151 s on 4 vCPUs (AMD EPYC).", "test of whether clusters break a slab's bonds, on the learned potential PET-OMat-S v1.0.0 (76 atoms): 128 s on 4 vCPUs (AMD EPYC).", "drawing of a cluster's random starts, 5 runs (73 to 75 atoms): 2 to 3 s each on 4 vCPUs (AMD EPYC).", "r²SCAN+rVV10 points that relax a cluster (first steps chosen on PET-MAD-S v1.6.0, corrected to them), in the DFT code (73 atoms): 36 s on 8 vCPUs (AMD EPYC).", "r²SCAN+rVV10 points that relax a cluster, in the DFT code, 2 runs (73 atoms): 33 to 56 s each on 8 vCPUs (AMD EPYC).", "r²SCAN+rVV10 points that relax a cluster, with the search for lower states (first steps chosen on PET-MAD-S v1.6.0, corrected to them), in the DFT code (73 atoms): 303 s on 16 vCPUs (Intel Xeon).", "r²SCAN+rVV10 points that relax a cluster, with the search for lower states, in the DFT code (73 atoms): 498 s on 16 vCPUs (AMD EPYC).", "PBEsol relaxation of a clean slab, 2 runs (72 atoms): 16 to 53 s each on 16 vCPUs (AMD EPYC).", "PBEsol points that relax a cluster, with the search for lower states (first steps chosen on PET-MAD-S v1.6.0, corrected to them), in the DFT code (73 atoms): 98 s on 16 vCPUs (AMD EPYC).", "rev-vdW-DF2 relaxation of a clean slab, 2 runs (72 atoms): 32 to 65 s each on 16 vCPUs (AMD EPYC).", "rev-vdW-DF2 points that relax a cluster, with the search for lower states (first steps chosen on PET-MAD-S v1.6.0, corrected to them), in the DFT code (73 atoms): 144 s on 16 vCPUs (Intel Xeon).", "HSE06+D3(BJ) single point of a cluster on its slab, with the search for lower states, in the DFT code (73 atoms): 34 s on one H200.", "PBEsol points that relax a cluster, with the search for lower states, in the DFT code (73 atoms): 18 s on one H100.", "rev-vdW-DF2 points that relax a cluster, with the search for lower states, in the DFT code (73 atoms): 15 s on one H100.", "r²SCAN+rVV10 single point of a clean slab, with the search for lower states, in the DFT code (72 atoms): 129 s on 16 vCPUs (Intel Xeon).", "r²SCAN+rVV10 states of a free atom in the DFT code (1 atoms): 242 s on 8 vCPUs (AMD EPYC).", "r²SCAN+rVV10 relaxation of a bulk metal in the DFT code (1 atoms): 12 s on 8 vCPUs (AMD EPYC).", "r²SCAN+rVV10 single point of a clean slab, for its band edges, in the DFT code (72 atoms): 10 s on one H200.", "PBEsol single point of a clean slab, with the search for lower states, in the DFT code (72 atoms): 50 s on 16 vCPUs (AMD EPYC).", "PBEsol states of a free atom in the DFT code (1 atoms): 33 s on 8 vCPUs (AMD EPYC).", "PBEsol relaxation of a bulk metal in the DFT code (1 atoms): 8 s on 8 vCPUs (AMD EPYC).", "rev-vdW-DF2 single point of a clean slab, with the search for lower states, in the DFT code (72 atoms): 58 s on 16 vCPUs (AMD EPYC).", "rev-vdW-DF2 states of a free atom in the DFT code (1 atoms): 81 s on 8 vCPUs (AMD EPYC).", "rev-vdW-DF2 relaxation of a bulk metal in the DFT code (1 atoms): 10 s on 8 vCPUs (AMD EPYC).", "HSE06+D3(BJ) single point of a clean slab, with the search for lower states, in the DFT code (72 atoms): 29 s on one H100.", "HSE06+D3(BJ) states of a free atom in the DFT code (1 atoms): 86 s on 8 vCPUs (AMD EPYC).", "HSE06+D3(BJ) single point of a clean slab, for its band edges, in the DFT code (72 atoms): 12 s on one H200."]}